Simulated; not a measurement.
{"formula": "BiSb5", "space_group": "Cc", "property": "Bader charges", "method": {"name": "r²SCAN+rVV10, with Bader's analysis of the density", "program": "our DFT code", "known_error": "In our tests on over 100 crystals, our DFT code's and VASP's mean charges of an element differed by 0.01 e in the median, and by about 0.3 e at most, in perchlorates, where our DFT code's match a calculation with all the electrons."}, "notes": ["Sites are numbered by element in the order of the structure's list, and are given only where an element's atoms differ by 0.05 e or more.", "A Bader charge is not an oxidation state: in a salt it's usually smaller, and in an alloy it also counts how the atoms share the space.", "Our own script averages the atoms' charges, and gives any maximum of the density on a bond between two like atoms of a non-metal or metalloid to those atoms.", "Electrons between the atoms, as in an electride, count as an atom's unless the density has a maximum there.", "The values leave out spin–orbit coupling."], "structure": {"cell": {"a": 7.557, "b": 13.08, "c": 8.08, "beta": 108.14}, "sites": [["Bi", "4a", 0, 0.0821, 0], ["Sb", "4a", 0.0011, 0.2491, 0.5051], ["Sb", "4a", 0.0023, 0.4166, 0.0048], ["Sb", "4a", 0.2261, 0.4161, 0.701], ["Sb", "4a", 0.2363, 0.2527, 0.2012], ["Sb", "4a", 0.2395, 0.087, 0.703]], "relaxed_in": "r²SCAN+rVV10", "starting_structure": "a guess, made by putting other elements into another crystal's structure, and relaxing or resizing it with learned potentials"}, "values": {"mean_charges_e": {"Bi": 0.2, "Sb": -0.04}, "charges_of_unlike_sites_e": {"Sb1": 0.03, "Sb2": 0.03, "Sb3": -0.08, "Sb4": -0.08, "Sb5": -0.09}, "mean_basin_volumes_Å3": {"Bi": 31.8, "Sb": 31.6}}, "ground_state": {"method": "r²SCAN+rVV10", "program": "our DFT code", "energy_above_hull_meV_per_atom": 5, "magnetic_order": "none"}, "run_times": {"this_property": ["Our DFT code, r²SCAN+rVV10 single point with Bader charges (12 atoms, 240 k-points): 29 s on 16 vCPUs (AMD EPYC)."]}}